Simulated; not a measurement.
{"series": "Adsorption of the methylsilanes on hydroxylated bixbyite Y₂O₃(111), with 3.1 bridging OH per nm²", "what_changes": "the number of methyl groups", "about": "These values are gathered from the members' own records, and the series may have further members that aren't given here. A pair of members is compared in the methods that have both. The methods disagree on it if two put it in opposite orders, each by more than any stated margin, and it's otherwise too close to tell if one is within that margin. Signs are counted likewise. A percentage is null where the mean size is within the margin. Agreement between methods doesn't show that they're right.", "quantities": [{"quantity": "adsorption energy, in eV", "methods_and_checks": ["Plane-wave PAW DFT, with one adsorbate in a periodic slab's cell. A learned potential proposed the poses, r²SCAN+rVV10 relaxed the best, and the other functionals took its lowest structure, which they relaxed again on metals and left as it was elsewhere, so another form may be lower in them. Each value is for the lowest structure found in which the adsorbate stays whole, counted from the clean slab and the free adsorbate, and is negative for binding. A member that reacted in every start, or in effect in its lowest structure, is missing. Reactions weren't searched for and no barrier was calculated, so a member with no remark on a lower product may be only metastable too. Members can also differ in their cell, as each one's coverage shows, and unlike surfaces in their slab's thickness and in how fully they're ended."], "members": [{"member": "SiH4", "note": "0.5 per nm²; Si bonded to the surface's O at 1.78 Å; its class is unchecked against measurements", "r²SCAN+rVV10": -0.89, "rev-vdW-DF2": -0.64, "RPBE-D3": -0.49, "HSE06-D3": -1.04, "ωB97M-V": -0.88}, {"member": "SiHMe3", "note": "0.5 per nm²; H partly bonded to the surface's Y at 2.84 Å; the search also met a lower product of a reaction, at -1.29 eV in r²SCAN+rVV10; its class is unchecked against measurements", "r²SCAN+rVV10": -0.65, "rev-vdW-DF2": -0.53, "RPBE-D3": -0.68, "HSE06-D3": -0.86, "ωB97M-V": -0.67}, {"member": "SiMe4", "note": "0.5 per nm²; H partly bonded to the surface's Y at 2.67 Å; its class is unchecked against measurements", "r²SCAN+rVV10": -0.58, "rev-vdW-DF2": -0.47, "RPBE-D3": -0.63, "HSE06-D3": -0.75, "ωB97M-V": -0.61}], "agreement": {"margin": 0.05, "all methods": {"on_each_member's_sign": {"agree": 3, "disagree": 0}, "on_each_pair's_order": {"agree": 0, "disagree": 2, "too_close_to_tell": 1}}, "rev-vdW-DF2 against r²SCAN+rVV10": {"on_each_member's_sign": {"agree": 3, "disagree": 0}, "on_each_pair's_order": {"agree": 3, "disagree": 0}, "mean_difference": 0.16, "mean_absolute_difference_as_percent_of_the_mean_size": 22.6, "mean_absolute_difference_in_changes_between_members_as_percent_of_their_mean_size": 45.2}, "RPBE-D3 against r²SCAN+rVV10": {"on_each_member's_sign": {"agree": 3, "disagree": 0}, "on_each_pair's_order": {"agree": 0, "disagree": 2, "too_close_to_tell": 1}, "mean_difference": 0.107, "mean_absolute_difference_as_percent_of_the_mean_size": 22.6, "mean_absolute_difference_in_changes_between_members_as_percent_of_their_mean_size": 145.2}, "HSE06-D3 against r²SCAN+rVV10": {"on_each_member's_sign": {"agree": 3, "disagree": 0}, "on_each_pair's_order": {"agree": 3, "disagree": 0}, "mean_difference": -0.177, "mean_absolute_difference_as_percent_of_the_mean_size": 25.0, "mean_absolute_difference_in_changes_between_members_as_percent_of_their_mean_size": 19.4}, "ωB97M-V against r²SCAN+rVV10": {"on_each_member's_sign": {"agree": 3, "disagree": 0}, "on_each_pair's_order": {"agree": 3, "disagree": 0}, "mean_difference": -0.0133, "mean_absolute_difference_as_percent_of_the_mean_size": 2.8, "mean_absolute_difference_in_changes_between_members_as_percent_of_their_mean_size": 12.9}}}]}